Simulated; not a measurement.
{"step": "Me-amd* → CH3CNCH3* + CH3N*", "abbreviations": {"Me-amd": "N,N'-dimethylacetamidinate, C4H9N2"}, "face": "RuAl(100)", "method": "r²SCAN+rVV10 single points in two plane-wave PAW programs, our DFT code and VASP 6.6.1 (at 600 eV, mostly on its GW or hard potentials, with real-space projectors and from a rough start in RPBE), on a saddle and the minima on its two sides, as rev-vdW-DF2 made them from a learned potential's path. They share the slab of 84 atoms, the k-mesh and the smearing. Both values are without spin, so that they can be compared. rev-vdW-DF2 found no moment at the saddle, though r²SCAN may have a lower, magnetic state. The minima needn't be the lowest states of the reactants and products, and a star marks what is adsorbed. This tests the programs, and says nothing of the functional's own error.", "bonded": {"before": "N to 2 Al; C to 1 Al; N to 1 Al", "top": "N to 2 Al; C to 1 Al; N to 1 Al", "after": "N to 2 Al; C to 1 Al; N to 1 Al"}, "top_above_the_minimum_before_it_eV": {"our DFT code": 0.183, "VASP": 0.182, "difference": "0.001 eV, 0.5% of their mean size"}, "top_above_the_minimum_after_it_eV": {"our DFT code": 0.531, "VASP": 0.532, "difference": "0.001 eV, 0.2% of their mean size"}, "run_times": ["r²SCAN+rVV10 single point on a slab in our DFT code, with a search for lower electronic states, 3 runs (99 atoms): 109 to 271 s each on 16 vCPUs (AMD EPYC, Intel Xeon)."]}